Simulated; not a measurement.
{"series": "Pt at the Σ5 (310)[001] symmetric tilt boundary of fcc metals", "what_changes": "the host", "about": "These values are gathered from the members' own records, and the series may have further members that aren't given here. A pair of members is compared in the methods that have both. The methods disagree on it if two put it in opposite orders, each by more than any stated margin, and it's otherwise too close to tell if one is within that margin. Signs are counted likewise. A percentage is null where the mean size is within the margin. Agreement between methods doesn't show that they're right.", "quantities": [{"quantity": "segregation energy, in eV: the guest's lowest form at the boundary less its lowest in the bulk, so negative where it's bound", "methods_and_checks": ["r²SCAN relaxations, from a learned potential's search, with the other methods as single points on those structures, scaled to their own lattices. They're at 0 K, with one guest in a small periodic cell. In our tests on 14 cases in metals, twice the area moved the lowest segregation energy by 0.04 eV on average (6% of the mean size, and at most 0.20 eV), and the change in the work of separation by 0.05 eV on average (5% of the mean size, and at most 0.39 eV). Harder searches on other potentials found a form over 0.05 eV lower, in the bulk or at the boundary, in none of 40 random cases, and on the faces in 1 of 40. This sort missed its lab check, of segregation energies in metals. Differences between guests' enthalpies in one metal were off by 0.43 eV, or 139% of their measured size. The median of three of our higher-energy boundaries stood for a polycrystal. Ours is the lowest site's energy at 0 K, while a measurement is made hot, and averages over many sites."], "members": [{"member": "Cu", "r²SCAN": -0.37, "PBEsol": -0.38, "RPBE": -0.2}, {"member": "Rh", "r²SCAN": -0.19, "PBEsol": -0.19, "RPBE": -0.17}], "agreement": {"margin": 0.05, "all methods": {"on_each_member's_sign": {"agree": 2, "disagree": 0}, "on_each_pair's_order": {"agree": 0, "disagree": 0, "too_close_to_tell": 1}}, "PBEsol against r²SCAN": {"on_each_member's_sign": {"agree": 2, "disagree": 0}, "on_each_pair's_order": {"agree": 1, "disagree": 0}, "mean_difference": -0.005, "mean_absolute_difference_as_percent_of_the_mean_size": 1.8, "mean_absolute_difference_in_changes_between_members_as_percent_of_their_mean_size": 5.6}, "RPBE against r²SCAN": {"on_each_member's_sign": {"agree": 2, "disagree": 0}, "on_each_pair's_order": {"agree": 0, "disagree": 0, "too_close_to_tell": 1}, "mean_difference": 0.095, "mean_absolute_difference_as_percent_of_the_mean_size": 33.9, "mean_absolute_difference_in_changes_between_members_as_percent_of_their_mean_size": 83.3}}}, {"quantity": "change in the ideal work of separation, in eV for each guest, when the boundary is parted into two free faces, with the guest in its lowest form on or just under either face", "methods_and_checks": ["r²SCAN relaxations, from a learned potential's search, with the other methods as single points on those structures, scaled to their own lattices. They're at 0 K, with one guest in a small periodic cell. In our tests on 14 cases in metals, twice the area moved the lowest segregation energy by 0.04 eV on average (6% of the mean size, and at most 0.20 eV), and the change in the work of separation by 0.05 eV on average (5% of the mean size, and at most 0.39 eV). Harder searches on other potentials found a form over 0.05 eV lower, in the bulk or at the boundary, in none of 40 random cases, and on the faces in 1 of 40. This sort passed its lab check, of the sign of a guest's effect on cohesion in metals. Most of those measurements are loose, and the size of the change is unchecked."], "members": [{"member": "Cu", "r²SCAN": 0.28, "PBEsol": 0.31, "RPBE": 0.16}, {"member": "Rh", "r²SCAN": -0.17, "PBEsol": -0.17, "RPBE": -0.21}], "agreement": {"margin": 0.05, "all methods": {"on_each_member's_sign": {"agree": 2, "disagree": 0}, "on_each_pair's_order": {"agree": 1, "disagree": 0}}, "PBEsol against r²SCAN": {"on_each_member's_sign": {"agree": 2, "disagree": 0}, "on_each_pair's_order": {"agree": 1, "disagree": 0}, "mean_difference": 0.015, "mean_absolute_difference_as_percent_of_the_mean_size": 6.7, "mean_absolute_difference_in_changes_between_members_as_percent_of_their_mean_size": 6.7}, "RPBE against r²SCAN": {"on_each_member's_sign": {"agree": 2, "disagree": 0}, "on_each_pair's_order": {"agree": 1, "disagree": 0}, "mean_difference": -0.08, "mean_absolute_difference_as_percent_of_the_mean_size": 35.6, "mean_absolute_difference_in_changes_between_members_as_percent_of_their_mean_size": 17.8}}}]}